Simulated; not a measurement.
{"material": "I4/mmm Pt₂Si(112) on P4/nmm SrHCl(001)", "family": "metals on semiconductors and insulators", "design": {"substrate": "SrHCl", "film": "Pt2Si", "fit": 1}, "method": "One abrupt interface between two stoichiometric slabs in vacuum, at 0 K, with the film strained to the substrate. Indices are on the axes of each space group's standard setting. Each crystal was relaxed beforehand in r²SCAN+rVV10 in VASP. The learned potential PET-MAD ranked its faces and endings, and with D3 chose the arrangement, and but for magnetic metals and some other magnets set the film's thinning and inner displacements and each slab's far face, which DFT holds as they are. r²SCAN+rVV10 in our DFT code (PAW, 480 eV, dipole correction) relaxed up to 6 Å on each side of the interface, and the same atoms of each slab alone, for up to three pairs of endings. The values are those of the pair with the highest work of separation less the cost of its two cuts, which is the potential's less what the bare slabs gain in DFT. Band edges are those of the unstrained bulk crystals in HSE06, plus any spin–orbit shift from r²SCAN in VASP, lined up by the atoms' potentials in each slab's middle, and followed to the interface along any field there.", "check_against_measurements": {"summary": "The barriers were compared with published measurements on 249 pairs, whatever face was measured and with a pair's two barriers related by its measured gap, and were 0.45 eV off for electrons and 0.53 for holes (root mean square), with the largest misses on wide gaps. Their differences between two substrates under one metal beat predicting none, though for electrons only narrowly without the gaps of over 5 eV, but those between two metals on one substrate didn't: they were 0.44 eV off against 0.38, though 70% of those measured at 0.2 eV or more had the right sign. The works were compared with those of 62 pairs, mostly from liquid drops on ceramics or glass and then raised by 28% (the median by which the solid metals' calculated surface energies exceed their liquids' measured surface tensions), and were 0.76 J/m² too high on average, most of all on nitrides, SiC and diamond, and their differences were worse than predicting none (1.04 against 0.54 J/m²). The dipole is unchecked. Where two metals' barriers were calculated to differ by 0.65 eV or more, the measured difference was typically a third of that, so a ranking of metals is the calculation's, and may not hold in real contacts. The 25 electron barriers that were calculated at 0.6 eV or less, with 1.5 eV or more for holes, were 0.5 eV too low on average. About a fifth of the library was added after this comparison: most of its magnets, ordered alloys and semimetals, every crystal of over 24 atoms, and those with Pr, Nd or a noble gas. Eleven electron barriers with those metals, seven of them Cr's, were then 0.77 eV off, or 0.43 without Cr on BN, which was 2.2 eV too low. Three more were stopped unfinished.", "properties": {"electron barrier": {"bar": "missed, with an error in a change of substrate of 0.63 eV, against a bar of 0.40 and 1.31 for predicting no change", "least_change_taken_as_resolved": "0.65 eV"}, "hole barrier": {"bar": "missed, with an error in a change of substrate of 0.80 eV, against a bar of 0.40 and 1.71 for predicting no change", "least_change_taken_as_resolved": "0.8 eV"}}, "failed": {"a barrier's change between two metals on one substrate": "an error of 0.44 eV, against a bar of 0.40 and 0.38 for predicting no change", "work of separation": "an error in a change of 1.04 J/m², against a bar of 0.45 and 0.54 for predicting no change"}}, "known_limit": "Against measurements of liquid metals on crystals with a gap, this method's works of separation did worse than predicting no change. They are those of ideal, clean faces, and can be many times the measured ones, above all on diamond, SiC and nitrides.", "warnings": ["Nothing tests how far the two crystals would react in time, or whether this interface could be grown. Other faces, endings or oxygen contents can give very different values."], "substrate": {"formula": "SrHCl", "space_group": "P4/nmm", "lattice_lengths_A": [4.085, 4.085, 6.942], "face": "(001)", "cells_in_the_ending": 1, "outer_planes_before_relaxing": "Cl, Sr at 1.0 Å, H₂ at 2.4 Å", "on_the_relaxed_bare_face": "each element's outermost atom lies at a depth of 0.0 Å for Cl, 1.1 Å for Sr and 2.5 Å for H", "hse06_gap_eV": 5.04, "r2scan_rvv10_gap_without_spin_orbit_coupling_eV": 4.34, "spin_orbit_coupling_included": true, "bare_ionisation_energy_eV": 6.93, "bare_electron_affinity_eV": 1.88}, "film": {"formula": "Pt2Si", "space_group": "I4/mmm", "lattice_lengths_A": [3.938, 3.938, 5.954], "face": "(112)", "cells_in_the_ending": 1, "outer_planes_before_relaxing": "Pt₂Si, Pt₂Si at 2.0 Å", "on_the_relaxed_bare_face": "each element's outermost atom lies at a depth of 0.0 Å for Si and 0.1 Å for Pt", "note": "The lattice lengths are the unstrained crystal's, and the bare levels the strained film's.", "bare_work_function_eV": 5.3}, "fit": "3 cells of Pt₂Si(112) on 4 of SrHCl(001), with [11-1] along [100], in 66.7 Å² and 126 atoms; the film is strained by +0.2% and −2.2% in the plane and +0.9% along its normal", "values": {"electron_barrier_eV": 3.1, "hole_barrier_eV": 1.95, "work_of_separation_J_per_m2": 0.36, "shortest_distance_across_A": 3.01, "interface_dipole_eV": 0.32}, "standard_errors": {}, "definitions": {"electron_barrier_eV": "The substrate's conduction edge less the Fermi level.", "hole_barrier_eV": "The Fermi level less the substrate's valence edge.", "work_of_separation_J_per_m2": "The energy to part the interface into two relaxed slabs, with the film still strained.", "shortest_distance_across_A": "The shortest distance between an atom of the substrate and one of the film.", "interface_dipole_eV": "How far joining raises the film's levels against the substrate's, from where a common vacuum level puts them."}, "search": ["the learned potential PET-MAD, with D3's dispersion, relaxed 32 placings, and has a work of separation of 0.48 J/m² for this one", "SrHCl ends, before relaxing and in one cell of its face, in Cl, Sr at 1.0 Å, H₂ at 2.4 Å", "Pt₂Si ends, before relaxing and in one cell of its face, in Pt₂Si, Pt₂Si at 2.0 Å"], "other_endings": [], "bonding": "shortest distance across 3.01 Å (Si–Cl, the film's atom first); contacts within 1.17 times their covalent radii and 0.7 Å of both atoms' shortest: none", "structure": {"cell_A": [[4.085, 0.0, 0.0], [0.0, 16.338, 0.0], [0.0, 0.0, 44.8]], "symbols": "Cl Sr H H Sr Cl Cl Sr H H Sr Cl Cl Sr H H Sr Cl Cl Sr H H Sr Cl Cl Sr H H Sr Cl Cl Sr H H Sr Cl Cl Sr H H Sr Cl Cl Sr H H Sr Cl Cl Sr H H Sr Cl Cl Sr H H Sr Cl Cl Sr H H Sr Cl Cl Sr H H Sr Cl Pt Pt Si Pt Pt Si Pt Pt Si Pt Pt Si Pt Pt Si Pt Pt Si Pt Pt Si Pt Pt Si Pt Pt Si Pt Pt Si Pt Pt Si Pt Pt Si Pt Pt Si Pt Pt Si Pt Pt Si Pt Pt Si Pt Pt Si Pt Pt Si", "substrate_atoms": 72, "positions_from_the_learned_potential_A": [[2.04, 0.0, 6.56], [0.0, 2.05, 7.68], [0.0, 0.0, 9.08], [2.04, 2.04, 9.08], [2.04, 0.0, 10.47], [0.0, 2.04, 11.53], [2.04, 0.0, 13.58], [0.0, 2.04, 14.62], [0.0, 0.0, 16.03], [2.04, 2.04, 16.03], [2.04, 0.0, 17.43], [0.0, 2.04, 18.47], [2.04, 0.0, 20.53], [0.0, 2.04, 21.67], [0.0, 0.01, 22.98], [2.05, 2.05, 22.99], [2.04, 16.34, 24.48], [0.02, 2.01, 25.27], [2.04, 4.09, 6.56], [0.0, 6.13, 7.68], [0.0, 4.09, 9.08], [2.04, 6.13, 9.08], [2.04, 4.09, 10.47], [0.0, 6.13, 11.53], [2.04, 4.08, 13.58], [0.0, 6.13, 14.62], [0.0, 4.08, 16.03], [2.04, 6.13, 16.03], [2.04, 4.08, 17.43], [0.0, 6.13, 18.47], [2.04, 4.08, 20.53], [0.01, 6.12, 21.67], [0.01, 4.08, 23.0], [2.05, 6.12, 22.99], [2.05, 4.08, 24.48], [0.02, 6.15, 25.27], [2.04, 8.17, 6.56], [0.0, 10.21, 7.68], [0.0, 8.17, 9.08], [2.04, 10.21, 9.08], [2.04, 8.17, 10.47], [0.0, 10.21, 11.53], [2.04, 8.17, 13.58], [0.0, 10.21, 14.62], [0.0, 8.17, 16.03], [2.04, 10.21, 16.03], [2.04, 8.17, 17.43], [0.0, 10.21, 18.47], [2.04, 8.17, 20.53], [4.08, 10.19, 21.63], [0.0, 8.16, 22.98], [2.04, 10.19, 22.93], [2.04, 8.16, 24.49], [4.08, 10.27, 25.13], [2.04, 12.26, 6.56], [0.0, 14.3, 7.68], [0.0, 12.26, 9.08], [2.04, 14.3, 9.08], [2.04, 12.26, 10.47], [0.0, 14.3, 11.53], [2.04, 12.25, 13.58], [0.0, 14.3, 14.62], [0.0, 12.25, 16.03], [2.04, 14.3, 16.03], [2.04, 12.25, 17.43], [0.0, 14.3, 18.47], [2.04, 12.25, 20.53], [4.08, 14.31, 21.63], [4.08, 12.25, 22.89], [2.03, 14.31, 22.93], [2.03, 12.25, 24.33], [4.08, 14.24, 25.12], [3.94, 13.54, 38.13], [3.93, 10.86, 38.13], [1.89, 12.2, 38.24], [1.86, 10.83, 36.15], [1.86, 13.56, 36.15], [3.9, 14.92, 36.2], [3.84, 13.56, 34.13], [3.84, 10.83, 34.13], [1.8, 12.19, 34.14], [1.75, 10.84, 32.11], [1.75, 13.55, 32.11], [3.79, 14.91, 32.1], [3.75, 13.56, 30.1], [3.75, 10.83, 30.1], [1.71, 12.2, 30.02], [1.68, 10.83, 28.08], [1.69, 13.58, 28.08], [3.72, 14.95, 28.02], [3.94, 8.09, 38.13], [3.93, 5.41, 38.13], [1.89, 6.75, 38.24], [1.86, 5.38, 36.15], [1.86, 8.11, 36.15], [3.9, 9.47, 36.2], [3.84, 8.11, 34.13], [3.84, 5.38, 34.13], [1.8, 6.75, 34.14], [1.74, 5.39, 32.11], [1.75, 8.11, 32.11], [3.79, 9.47, 32.1], [3.75, 8.1, 30.11], [3.74, 5.4, 30.11], [1.7, 6.74, 30.02], [1.64, 5.37, 28.06], [1.69, 8.15, 28.08], [3.72, 9.45, 28.03], [3.94, 2.65, 38.13], [3.93, 16.3, 38.13], [1.89, 1.31, 38.24], [1.86, 16.28, 36.15], [1.86, 2.67, 36.15], [3.9, 4.03, 36.2], [3.84, 2.66, 34.13], [3.84, 16.28, 34.13], [1.8, 1.3, 34.14], [1.75, 16.28, 32.11], [1.74, 2.66, 32.11], [3.78, 4.03, 32.1], [3.73, 2.66, 30.11], [3.75, 16.29, 30.12], [1.7, 1.31, 30.02], [1.69, 16.25, 28.08], [1.64, 2.69, 28.06], [3.67, 4.03, 28.07]], "relaxed_positions_A": [[2.04, 0.0, 6.56], [0.0, 2.05, 7.68], [0.0, 0.0, 9.08], [2.04, 2.04, 9.08], [2.04, 0.0, 10.47], [0.0, 2.04, 11.53], [2.04, 0.0, 13.58], [0.0, 2.04, 14.62], [0.0, 0.0, 16.03], [2.04, 2.04, 16.03], [2.04, 0.0, 17.43], [0.0, 2.04, 18.47], [2.04, 0.0, 20.53], [-0.0, 2.05, 21.56], [-0.01, 0.01, 22.93], [2.04, 2.06, 22.96], [2.03, 16.35, 24.33], [0.0, 1.99, 25.38], [2.04, 4.09, 6.56], [0.0, 6.13, 7.68], [0.0, 4.09, 9.08], [2.04, 6.13, 9.08], [2.04, 4.09, 10.47], [0.0, 6.13, 11.53], [2.04, 4.08, 13.58], [0.0, 6.13, 14.62], [0.0, 4.08, 16.03], [2.04, 6.13, 16.03], [2.04, 4.08, 17.43], [0.0, 6.13, 18.47], [2.04, 4.08, 20.53], [-0.0, 6.12, 21.56], [-0.0, 4.09, 22.99], [2.04, 6.11, 22.96], [2.03, 4.09, 24.39], [0.0, 6.17, 25.4], [2.04, 8.17, 6.56], [0.0, 10.21, 7.68], [0.0, 8.17, 9.08], [2.04, 10.21, 9.08], [2.04, 8.17, 10.47], [0.0, 10.21, 11.53], [2.04, 8.17, 13.58], [0.0, 10.21, 14.62], [0.0, 8.17, 16.03], [2.04, 10.21, 16.03], [2.04, 8.17, 17.43], [0.0, 10.21, 18.47], [2.04, 8.17, 20.53], [4.08, 10.2, 21.53], [-0.01, 8.16, 22.94], [2.03, 10.2, 22.91], [2.03, 8.16, 24.34], [4.05, 10.26, 25.24], [2.04, 12.26, 6.56], [0.0, 14.3, 7.68], [0.0, 12.26, 9.08], [2.04, 14.3, 9.08], [2.04, 12.26, 10.47], [0.0, 14.3, 11.53], [2.04, 12.25, 13.58], [0.0, 14.3, 14.62], [0.0, 12.25, 16.03], [2.04, 14.3, 16.03], [2.04, 12.25, 17.43], [0.0, 14.3, 18.47], [2.04, 12.25, 20.53], [4.08, 14.31, 21.53], [4.07, 12.25, 22.89], [2.03, 14.31, 22.91], [2.02, 12.25, 24.25], [4.05, 14.25, 25.23], [3.91, 13.54, 38.26], [3.91, 10.86, 38.26], [1.87, 12.2, 38.37], [1.84, 10.83, 36.29], [1.84, 13.56, 36.28], [3.88, 14.92, 36.34], [3.82, 13.56, 34.27], [3.82, 10.83, 34.27], [1.78, 12.2, 34.28], [1.77, 10.83, 32.25], [1.77, 13.56, 32.25], [3.81, 14.92, 32.23], [3.8, 13.55, 30.24], [3.8, 10.84, 30.24], [1.76, 12.19, 30.2], [1.76, 10.81, 28.28], [1.76, 13.58, 28.28], [3.8, 14.93, 28.15], [3.91, 8.09, 38.26], [3.91, 5.41, 38.26], [1.87, 6.75, 38.37], [1.84, 5.38, 36.29], [1.84, 8.12, 36.28], [3.88, 9.48, 36.34], [3.82, 8.11, 34.27], [3.82, 5.39, 34.27], [1.78, 6.75, 34.28], [1.76, 5.39, 32.25], [1.77, 8.11, 32.25], [3.81, 9.47, 32.23], [3.8, 8.1, 30.24], [3.79, 5.4, 30.24], [1.75, 6.74, 30.19], [1.73, 5.35, 28.25], [1.75, 8.16, 28.26], [3.79, 9.46, 28.16], [3.91, 2.65, 38.26], [3.91, 16.3, 38.26], [1.87, 1.31, 38.37], [1.84, 16.28, 36.29], [1.84, 2.67, 36.28], [3.88, 4.03, 36.34], [3.82, 2.67, 34.27], [3.82, 16.28, 34.27], [1.78, 1.3, 34.28], [1.77, 16.28, 32.25], [1.76, 2.66, 32.25], [3.8, 4.03, 32.23], [3.79, 2.66, 30.24], [3.8, 16.29, 30.24], [1.75, 1.31, 30.19], [1.76, 16.23, 28.27], [1.73, 2.69, 28.25], [3.77, 4.03, 28.19]], "largest_force_eV_per_A": 0.026}, "run_times": ["structure search with the learned potential PET-MAD and D3 (126 atoms): 192 s on 16 vCPUs (AMD EPYC).", "r²SCAN+rVV10 potentials and edges of a bulk crystal in our DFT code (6 atoms): 6 s on 16 vCPUs (AMD EPYC).", "HSE06 band edges of a bulk crystal in our DFT code (6 atoms): 14 s on 16 vCPUs (Intel Xeon).", "r²SCAN+rVV10 relaxation of a slab in our DFT code, 3 runs (54 to 126 atoms): 59 to 2,051 s each on 16 vCPUs (Intel Xeon).", "r²SCAN+rVV10 single point of a slab in our DFT code, 3 runs (54 to 126 atoms): 67 to 164 s each on 16 vCPUs (AMD EPYC, Intel Xeon)."]}